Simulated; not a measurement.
{"reaction": "Ru(C2H5)Cp(CO)2 + Al(N(CH3)2)3 → Ru(N(CH3)2)Cp(CO)2 + Al(N(CH3)2)2(C2H5)", "what": "Exchange of ligands in the gas: C2H5 on Ru changes places with N(CH3)2 on the Al of Al(N(CH3)2)3.", "abbreviations": {"Cp": "cyclopentadienyl, C5H5"}, "about": "One reaction of two uncharged molecules in the gas. The first is a precursor for atomic layer or chemical vapour deposition, a fragment of one or the product of its earlier exchanges, and the other a co-reactant, etchant, by-product or radical that it may meet. Such reactions run where doses overlap, and are only analogues of those on a surface. The reaction was listed by rule, so the same pair may react faster in another way, and its molecules may never have been made. Each is taken as a monomer, though some, such as BH3 and many of Al's, dimerise. Formulas show which atoms are joined, and no multiple bonds.", "method": {"program": "PySCF 2.15.1, in Gaussian basis sets with density fitting. Elements beyond Kr have scalar-relativistic core potentials, and lighter ones no relativity.", "search": "The learned potential OrbMol-v2 searched each molecule's shapes, conformers and spins. It sought the path from random guesses with the bonds half made, and by drawing the free molecules together, and followed each saddle down on both sides. Isomers of one complex are taken to interconvert freely.", "structures": "The lowest few forms of each molecule and the lowest path's saddles were relaxed in ωB97X-D3(BJ), in def2-TZVP with def2-SVP on C and H. So were that path's intermediates, and the reactants' complex and the deepest one where the potential binds them by over 34 kJ/mol, in one whole spin. That functional also gave the harmonic vibrations (by finite differences), the dipoles, the Mayer bond orders and the Hirshfeld charges, whose free atoms are spherical, spin-restricted Hartree–Fock ones.", "energies": "Single points on those structures in def2-TZVPD, with no counterpoise correction. ωB97M-V is the main method, and each molecule has the spin that is lowest in it. Open shells are unrestricted, and so is a singlet saddle, pair's complex or molecule with a partly filled d shell, where ωB97X-D3(BJ) finds that lower. Those states were tested for stability only in that functional, from which the others start. The d⁰ molecules of Cr, Ru and Os were tested too, unless a doubt says otherwise, but are taken as open shells only where all four functionals prefer that by 8 kJ/mol or more, since exact exchange favours it. Other singlet molecules are restricted and untested. r²SCAN has no exact exchange, and usually puts barriers too low. Spin–orbit coupling is left out, but for the levels of free O, OH and halogen atoms, which are from separate first-order PBE0 runs in our DFT code.", "thermal_terms": "Ideal gases at 1 bar, of rigid rotors with unscaled harmonic vibrations, each in one conformer. The entropy of modes under about 100 cm⁻¹ is damped by Grimme's formula. All the methods share these terms."}, "known_errors": ["Against measurements on small molecules, ωB97M-V missed three of our five marks. Its reaction enthalpies are off by 7 kJ/mol on average (8%) in 27 cases with no transition metal, which passed, and by 20 (24%) in 14 with one, which missed. Its 16 rates of abstraction are off threefold on average, which passed. Its 12 other rates are off twentyfold, and their changes between like cases by 106%, which missed. The worst are its only two of transition metals: Ti(NMe2)4 with NH3 is ten million times too slow, for no known reason, and Fe(CO)4 with H2, which changes spin, 20,000 times too fast. Its 20 activation energies are off by 7 kJ/mol (42%), which missed. In that order CCSD(T), which lacks that Ti case, is off by 6%, 16%, elevenfold, eightfold and 21%. Four more cases have no calculated rate. Nearly all the rates are of silanes and germanes, and none is of Mo, W, Ru, Rh or Ir, nor of an exchange between centres, a silylation, an addition to an oxo or a transfer of O.", "In 47 random cases with a rate, most of them small, a separate search from other random starts gave one over ten times higher in 1 (2%), by 300,000 times, and over ten times lower in 2.", "DFT refines only the potential's lowest saddle for a stage, unless that fails. "], "molecules": {"Ru(C2H5)Cp(CO)2": {"spin": "singlet", "reacting_bonds": ["Ru–C 2.13 Å, order 0.91"], "charges_e": ["Ru +0.33"], "dipole_D": 2.94, "symmetry_number": 1}, "Al(N(CH3)2)3": {"spin": "singlet", "reacting_bonds": ["Al–N 1.78 Å, order 1.11"], "charges_e": ["Al +0.58"], "dipole_D": 0.0, "symmetry_number": 6}, "Ru(N(CH3)2)Cp(CO)2": {"spin": "singlet", "reacting_bonds": ["Ru–N 2.07 Å, order 0.82"], "charges_e": ["Ru +0.38"], "dipole_D": 3.09, "symmetry_number": 1}, "Al(N(CH3)2)2(C2H5)": {"spin": "singlet", "reacting_bonds": ["Al–C 1.96 Å, order 1.06"], "charges_e": ["Al +0.56"], "dipole_D": 0.22, "symmetry_number": 1}}, "reaction_enthalpy_at_298_K_kJ_mol": {"ωB97M-V": 108.8, "PW6B95-D3(BJ)": 108.1, "PBE0-D3(BJ)": 106.9, "r²SCAN-D4": 102.1, "range": "6.7 kJ/mol, 6% of their mean size", "signs": "agree"}, "of_which_zero_point_kJ_mol": -3.4, "reaction_entropy_at_298_K_J_mol_K": 14.4, "ωB97M-V_reaction_free_energy_at_1_bar_kJ_mol": {"100 °C": 103.6, "200 °C": 102.3, "300 °C": 101.0, "400 °C": 99.7}, "paths": [{"whole_spin": "singlet", "tries": 438, "path": "The lowest that one search found, which DFT didn't confirm whole, so it has no rate. A lower one may exist.", "another_search": "Those tries were in two searches, of which the other gave a path that DFT didn't confirm whole.", "stages": [{"saddle_between": "the reactants' complex and an intermediate with both the old and the new bonds, by descents in DFT", "imaginary_mode_cm-1": "107i", "enthalpy_over_the_free_reactants_at_298_K_kJ_mol": {"ωB97M-V": 114.6, "PW6B95-D3(BJ)": 105.0, "PBE0-D3(BJ)": 111.6, "r²SCAN-D4": 107.3, "range": "9.6 kJ/mol, 9% of their mean size", "signs": "agree"}, "of_which_zero_point_kJ_mol": 6.2, "entropy_at_298_K_J_mol_K": -224.8, "parting": ["Ru–C 2.19 Å, order 0.74", "Al–N 1.84 Å, order 0.87"], "forming": ["Ru–N 2.63 Å, order 0.18", "Al–C 2.40 Å, order 0.28"], "other_bonds_between_the_two": ["Ru–Al 2.88 Å, order 0.12", "H–Al 1.95 Å, order 0.12"], "charge_on_the_first_reactants_atoms_e": 0.16, "structure_Å": "Ru 0.00 0.00 0.00; C 2.05 0.36 -0.69; H 2.94 0.19 -0.05; H 2.17 -0.49 -1.38; C 2.30 1.68 -1.43; H 1.66 1.79 -2.32; H 2.13 2.55 -0.79; H 3.35 1.74 -1.79; C -0.12 -2.56 1.08; H 0.65 -3.07 1.66; C -1.26 -1.96 1.58; H -1.56 -1.90 2.62; C -1.96 -1.33 0.48; H -2.94 -0.86 0.54; C -1.31 -1.73 -0.72; H -1.69 -1.61 -1.73; C -0.07 -2.33 -0.35; H 0.65 -2.78 -1.04; C -0.39 0.42 -1.73; O -0.64 0.69 -2.82; C -0.27 1.82 0.35; O -0.50 2.94 0.40; Al 2.22 0.70 1.68; C -0.32 0.96 3.19; H -1.27 0.40 3.31; H 0.01 1.26 4.21; H -0.54 1.88 2.64; N 0.69 0.13 2.54; C 1.02 -0.96 3.46; H 1.50 -0.57 4.38; H 1.71 -1.68 3.00; H 0.12 -1.51 3.77; C 4.01 2.81 1.23; H 4.67 3.24 2.02; H 4.54 1.94 0.81; H 3.92 3.58 0.44; N 2.72 2.42 1.77; C 2.03 3.54 2.36; H 1.09 3.23 2.83; H 1.78 4.32 1.61; H 2.64 4.03 3.14; C 3.72 -1.78 1.38; H 3.49 -2.56 2.14; H 3.03 -1.94 0.54; H 4.75 -2.00 1.01; N 3.62 -0.44 1.91; C 4.52 -0.23 3.02; H 4.31 -0.90 3.88; H 5.58 -0.39 2.73; H 4.43 0.81 3.39"}, {"no_saddle_in_DFT": "The potential has one between an intermediate with both the old and the new bonds and the products' complex. Its run crashed, or ran out of time or memory."}], "lowest_complexes_found": [{"what": "the reactants' complex", "enthalpy_over_the_free_reactants_at_298_K_kJ_mol": {"ωB97M-V": -34.6, "PW6B95-D3(BJ)": -33.2, "PBE0-D3(BJ)": -32.6, "r²SCAN-D4": -30.0, "range": "4.6 kJ/mol, 14% of their mean size", "signs": "agree"}, "entropy_at_298_K_J_mol_K": -187.9, "parting": ["Ru–C 2.13 Å, order 0.90", "Al–N 1.78 Å, order 1.09"], "forming": ["Ru–N 4.66 Å, order 0.00", "Al–C 3.85 Å, order 0.02"], "charge_on_the_first_reactants_atoms_e": 0.01}, {"what": "an intermediate with both the old and the new bonds", "enthalpy_over_the_free_reactants_at_298_K_kJ_mol": {"ωB97M-V": 45.1, "PW6B95-D3(BJ)": 45.8, "PBE0-D3(BJ)": 39.3, "r²SCAN-D4": 39.9, "range": "6.5 kJ/mol, 15% of their mean size", "signs": "agree"}, "entropy_at_298_K_J_mol_K": -203.4, "parting": ["Ru–C 2.45 Å, order 0.24", "Al–N 1.91 Å, order 0.63"], "forming": ["Ru–N 2.20 Å, order 0.41", "Al–C 2.05 Å, order 0.88"], "other_bonds_between_the_two": ["Ru–N 2.26 Å, order 0.39", "H–Al 2.26 Å, order 0.13"], "charge_on_the_first_reactants_atoms_e": -0.03}]}], "run_times": ["search over shapes, conformers and spins, with the learned potential OrbMol-v2, 2 runs (22 to 24 atoms): 219 to 269 s each on 4 vCPUs (AMD EPYC).", "ωB97X-D3(BJ) relaxations and vibrations, and single points in four functionals, in PySCF, 2 runs (22 to 26 atoms): 1,695 to 4,046 s each on 8 vCPUs (AMD EPYC).", "search over shapes, conformers and spins, with the learned potential OrbMol-v2, 2 runs (26 to 28 atoms): 123 to 133 s each on 16 vCPUs (AMD EPYC).", "ωB97X-D3(BJ) relaxations and vibrations, and single points in four functionals, in PySCF, 2 runs (24 to 28 atoms): 1,302 to 2,848 s each on 16 vCPUs (AMD EPYC).", "search for a reaction's path, with the learned potential OrbMol-v2, 2 runs (50 atoms): 7,948 to 8,373 s each on 16 vCPUs (AMD EPYC).", "a saddle search in PySCF, with no result as it passed its time limit, 3 runs: 60,004 s each on 32 vCPUs (AMD EPYC).", "a saddle search in PySCF, with no result as it passed its time limit, 2 runs: 60,004 s each on 60 vCPUs (Intel Xeon).", "ωB97X-D3(BJ) relaxation of a complex, its vibrations, and single points in four functionals, in PySCF, 3 runs (50 atoms): 22,640 to 32,839 s each on 32 vCPUs (AMD EPYC).", "search for a reaction's path, with the learned potential OrbMol-v2 (50 atoms): 6,670 s on 32 vCPUs (AMD EPYC).", "ωB97X-D3(BJ) saddle search and vibrations, and single points in four functionals, in PySCF (50 atoms): 39,555 s on 60 vCPUs (AMD EPYC)."]}